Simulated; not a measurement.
{"formula": "FrRb(O2)2", "space_group": "C2/m", "property": "relaxed structure and formation energy", "method": {"name": "r²SCAN", "program": "dft", "known_error": "On oxides and halides in our tests, it missed measured formation enthalpies by 0.07 eV per atom and volumes by 1% on average."}, "notes": ["A learned potential took the relaxation's first steps, and DFT finished it. No distortion of lower symmetry was looked for, except any that an order of spins or orbitals brings, so the crystal may be unstable against one.", "The values with spin–orbit coupling rest on a further run, with no atom moved and the spins started along c. All the others leave it out.", "The hull is built from a list of measured and predicted phases of these elements, in the same method. Most of those were relaxed by a learned potential and then loosely by DFT, which in a few left the potential's cell as it was.", "A label such as O1 counts that element's sites, in the structure's order.", "The formation energy is relative to bcc Fr (a calculated form, as the solid has never been made), bcc Rb and O₂ molecules.", "Our list of phases has no other structure of this formula, so none was compared.", "Nearly all the compounds of Fr from which the hull is built are copies of like elements' compounds, so a missing competing phase is likelier than usual.", "Francium has no stable isotope, so this crystal is radioactive.", "Where the moments lie on non-metals, the gap in r²SCAN can be far narrower than a hybrid functional's.", "r²SCAN can choose the wrong magnetic order, or give one to a crystal that really has none."], "caution": "Some of these results are doubtful; see the notes after them.", "structure": {"cell": {"a": 8.465, "b": 4.101, "c": 8.628, "beta": 116.27}, "sites": [["Fr", "2a", 0, 0, 0], ["Rb", "2d", 0, 0.5, 0.5], ["O", "4i", 0.1913, 0, 0.772], ["O", "4i", 0.2868, 0, 0.6839]], "relaxed_in": "r²SCAN", "before_relaxation": {"source": "a guess, made by putting other elements into another crystal's structure, with its cell estimated from like compounds, by learned potentials and a fit to DFT's volumes", "space_group": "C2/m", "cell": {"a": 8.625, "b": 4.401, "c": 7.825, "beta": 120.48}, "sites": [["Fr", "2a", 0, 0, 0], ["Rb", "2d", 0, 0.5, 0.5], ["O", "4i", 0.1985, 0, 0.7826], ["O", "4i", 0.2796, 0, 0.6739]]}}, "values": {"formation_energy_eV_per_atom": -0.909, "energy_above_hull_meV_per_atom": 4, "band_gap_eV": 0.33, "gap_is_direct": false, "least_direct_gap_eV": 0.52, "density_g_per_cm3": 4.61, "volume_Å3_per_atom": 22.38, "magnetic_order": "ferromagnetic", "kind_of_order_is_decided_in_this_method": false, "net_moment_μB_per_formula_unit": 2.0, "formation_energy_with_spin_orbit_eV_per_atom": -0.909, "band_gap_with_spin_orbit_eV": 0.33, "dimensions_of_bonding": 3, "is_polar": false, "nearest_neighbours_Å": {"O–O": 1.33, "Rb–O": 2.88, "Fr–O": 3.05}, "neighbours": {"Fr": "10 O (2 at 3.05, 4 at 3.22 and 4 at 3.25 Å)", "Rb": "10 O (2 at 2.88, 4 at 3.00 and 4 at 3.03 Å)", "O1": "1 O at 1.33 Å, 2 Rb at 3.00 Å and 3 Fr (1 at 3.05 and 2 at 3.22 Å)", "O2": "1 O at 1.33 Å, 3 Rb (1 at 2.88 and 2 at 3.03 Å) and 2 Fr at 3.25 Å"}, "lowest_mixture_of_other_formulas": [{"formula": "FrO2", "space_group": "I4/mmm", "share_of_atoms": 0.5, "formation_energy_eV_per_atom": -0.891, "structure_is_by_analogy": true}, {"formula": "RbO2", "space_group": "Immm", "share_of_atoms": 0.5, "formation_energy_eV_per_atom": -0.936, "structure_is_by_analogy": true}], "energy_above_that_mixture_meV_per_atom": 4}, "notes_on_the_results": {"notes": ["The magnetic order is undecided, since the lowest states are too close to rank with confidence.", "The gap depends on the order: in r²SCAN and on the same k-points, another state, with opposed spins and no net moment, has a gap that is 0.09 eV wider.", "The band gap is indirect, from the zone-boundary point k = (1, 0, −0.5) to a point near k = (0, 0.49, 0). Both edges of the gap belong to the minority spin. The least direct gap within one spin lies at a point near k = (0, 0.6, 0). Here k is in the reciprocal axes of the conventional cell."]}, "run_times": {"relaxation_and_ground_state": ["The learned potential PET-MAD, first guess at the structure, which DFT may not use (6 atoms): 11 s on 4 vCPUs (AMD EPYC).", "r²SCAN single point, 25 runs: from 7 s (6 atoms, 147 k-points, light settings) to 54 s (6 atoms, 189 k-points, spin-polarised, light settings) on 4 vCPUs (Intel Xeon), summing to 13 min.", "r²SCAN single point, 18 runs (spin-polarised): from 6 s (12 atoms, 72 k-points, light settings) to 1.9 min (12 atoms, 162 k-points) on 16 vCPUs, summing to 7.2 min.", "r²SCAN relaxation, 7 runs (spin-polarised): from 31 s (12 atoms, 64 k-points, 2 steps) to 8.1 min (12 atoms, 80 k-points, 10 steps) on 16 vCPUs (Intel Xeon), summing to 18 min.", "r²SCAN single point with band energies, 2 runs (6 atoms, 400 k-points, spin-polarised): 28 s (bands at 273 k-points) and 29 s (bands at 36 k-points) on 16 vCPUs (Intel Xeon).", "r²SCAN single point with band energies (6 atoms, 108 k-points, bands at 15 k-points, spin-polarised): 51 s on 4 vCPUs (Intel Xeon).", "r²SCAN+SOC single point with band energies (6 atoms, 108 k-points, bands at 15 k-points): 39 s on 16 vCPUs (Intel Xeon).", "Together these used 8.0 vCPU-hours."]}}